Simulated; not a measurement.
{"material": "amorphous Si₄₀Y₄₀La₂₀ oxynitride with 19% N", "family": "silicate, aluminate and oxynitride glasses", "design": {"Al": 0, "Mg": 0, "Sr": 0, "La": 20, "Y": 40, "Sc": 0, "Ta": 0, "Ti": 0, "nitrogen": 19}, "nominal_atomic_percent": {"Si": 15.67, "Y": 15.67, "La": 7.83, "O": 49.27, "N": 11.56}, "method": "One small cell of this glass, which a learned potential quenched from the melt. r²SCAN in the DFT code relaxed the atoms without spin, in a cell whose volume the potential had set, and HSE06 was run on the result. A gap lies between a cell's highest filled and lowest empty levels at Γ, so tail and defect states count. The formation energy is from the elements' crystals and O₂ and N₂ molecules, with no correction. The quench is many orders of magnitude faster than any real melt's, and the glass has no hydrogen or pores, so a deposited film may be denser or lighter. This composition may crystallise, unmix or lose nitrogen when it is really melted.", "check_against_measurements": "None of these values has been checked against measurements.", "atoms_in_the_cell": {"La": 6, "N": 9, "O": 39, "Si": 12, "Y": 13}, "shows_crystalline_order": false, "formation_energy_ev_per_atom": -3.107, "r2scan_gap_ev": 3.875, "hse06_gap_ev": 4.788, "relaxation": {"converged": true, "steps": 11, "energy_change_ev": -0.162, "largest_force_left_ev_per_angstrom": 0.031}, "structure_from_the_learned_potential": {"cubic_cell_side_angstrom": 10.338, "positions_angstrom": {"La": [[8.734, 8.047, 4.752], [10.052, 1.654, 2.913], [3.881, 2.543, 3.018], [5.157, 6.229, 4.21], [5.498, 3.337, 7.878], [4.146, 9.215, 1.213]], "N": [[7.066, 3.337, 9.938], [5.801, 1.012, 9.029], [8.292, 0.29, 8.182], [1.619, 6.568, 7.067], [9.04, 5.302, 0.373], [2.75, 8.609, 5.61], [1.489, 0.614, 6.179], [0.056, 8.789, 9.286], [7.656, 5.534, 8.318]], "O": [[6.745, 6.202, 2.594], [0.713, 6.96, 4.534], [1.546, 9.681, 1.053], [6.71, 9.713, 1.637], [4.376, 5.551, 7.623], [7.744, 8.24, 9.291], [6.823, 6.614, 5.96], [1.176, 5.92, 1.407], [0.68, 3.313, 1.046], [2.927, 5.777, 4.86], [3.064, 0.228, 3.867], [9.236, 8.217, 7.085], [3.858, 2.053, 5.975], [9.175, 7.875, 2.499], [9.585, 3.584, 8.609], [3.536, 2.486, 9.048], [7.058, 3.971, 6.191], [5.422, 7.244, 0.216], [3.27, 7.472, 2.308], [6.04, 8.775, 4.075], [1.838, 2.768, 4.385], [5.866, 9.241, 7.252], [6.441, 1.248, 6.408], [1.397, 3.154, 6.922], [2.213, 5.172, 9.23], [9.531, 0.475, 0.783], [4.321, 1.253, 0.966], [5.713, 3.797, 3.77], [5.695, 0.924, 3.64], [3.462, 10.105, 9.327], [0.884, 0.916, 9.113], [8.146, 0.055, 3.926], [3.325, 7.5, 8.89], [4.419, 4.326, 1.489], [9.893, 4.478, 3.015], [9.261, 5.59, 6.161], [9.406, 2.534, 5.137], [7.843, 2.352, 2.303], [0.566, 9.64, 3.945]], "Si": [[4.242, 1.154, 9.657], [6.719, 10.033, 3.244], [6.619, 0.295, 7.745], [7.704, 5.388, 6.624], [1.89, 9.921, 4.839], [2.902, 6.122, 8.08], [0.429, 10.148, 10.287], [2.236, 2.147, 5.898], [10.322, 4.779, 1.456], [8.308, 4.344, 9.44], [8.897, 9.062, 8.455], [2.075, 7.034, 5.475]], "Y": [[4.744, 10.205, 5.429], [5.86, 7.274, 8.378], [7.486, 1.216, 0.303], [0.515, 4.578, 4.969], [0.987, 7.928, 2.421], [2.033, 9.217, 7.947], [9.826, 1.761, 7.135], [10.012, 6.419, 8.293], [1.449, 3.097, 9.345], [7.633, 7.477, 1.082], [3.423, 5.984, 0.708], [7.219, 2.413, 4.606], [6.682, 4.212, 1.724]]}}, "structure_relaxed_by_dft": {"cubic_cell_side_angstrom": 10.338, "positions_angstrom": {"La": [[8.712, 7.954, 4.697], [10.038, 1.594, 2.893], [3.924, 2.513, 3.011], [5.135, 6.256, 4.082], [5.525, 3.366, 7.903], [4.195, 9.093, 0.92]], "N": [[7.071, 3.362, 9.961], [5.801, 1.054, 8.991], [8.28, 0.288, 8.114], [1.64, 6.722, 7.129], [9.061, 5.33, 0.372], [2.73, 8.654, 5.589], [1.458, 0.649, 6.181], [0.02, 8.801, 9.235], [7.675, 5.538, 8.308]], "O": [[6.861, 6.226, 2.63], [0.716, 6.971, 4.559], [1.536, 9.654, 0.998], [6.667, 9.645, 1.646], [4.299, 5.588, 7.855], [7.712, 8.287, 9.303], [6.81, 6.465, 5.925], [1.201, 5.893, 1.527], [0.682, 3.327, 1.013], [2.928, 5.809, 4.929], [3.037, 0.303, 3.907], [9.136, 8.154, 7.072], [3.843, 2.079, 6.009], [9.249, 7.87, 2.476], [9.587, 3.612, 8.61], [3.576, 2.625, 9.171], [7.213, 3.829, 6.281], [5.487, 7.132, 0.178], [3.355, 7.475, 2.257], [6.02, 8.744, 4.114], [1.867, 2.807, 4.368], [5.832, 9.223, 7.272], [6.399, 1.206, 6.369], [1.385, 3.184, 6.896], [2.012, 5.258, 9.261], [9.499, 0.471, 0.758], [4.387, 1.215, 0.944], [5.776, 3.796, 3.804], [5.68, 0.89, 3.643], [3.444, 10.238, 9.194], [0.872, 0.925, 9.123], [8.116, 10.329, 3.911], [3.218, 7.569, 9.114], [4.469, 4.374, 1.626], [9.829, 4.444, 2.988], [9.308, 5.53, 6.164], [9.421, 2.473, 5.071], [7.835, 2.301, 2.307], [0.568, 9.651, 3.934]], "Si": [[4.252, 1.23, 9.648], [6.681, 9.977, 3.244], [6.6, 0.282, 7.716], [7.752, 5.314, 6.618], [1.866, 9.967, 4.842], [2.836, 6.231, 8.218], [0.397, 10.14, 10.267], [2.227, 2.173, 5.886], [10.33, 4.78, 1.459], [8.314, 4.361, 9.45], [8.862, 9.055, 8.417], [2.072, 7.073, 5.514]], "Y": [[4.714, 10.207, 5.435], [5.944, 7.222, 8.361], [7.455, 1.215, 0.284], [0.54, 4.587, 4.887], [1.059, 7.943, 2.44], [1.977, 9.274, 7.919], [9.794, 1.805, 7.09], [10.042, 6.4, 8.301], [1.424, 3.104, 9.303], [7.72, 7.452, 1.057], [3.398, 5.906, 0.73], [7.22, 2.357, 4.599], [6.779, 4.228, 1.774]]}}, "run_times": ["a learned potential's quench at 7 K/ps in LAMMPS, 4 melts to a run, 4 runs (401 to 403 atoms): 4,401 to 4,454 s each on 4 vCPUs (AMD EPYC).", "a learned potential's quench of 6 small cells in LAMMPS (79 atoms): 160 s on 4 vCPUs (Intel Xeon).", "r²SCAN relaxation, 6 runs (79 to 82 atoms): 29 to 52 s each on 16 vCPUs (AMD EPYC).", "r²SCAN single point, 6 runs (79 to 82 atoms): 8 to 13 s each on 16 vCPUs (AMD EPYC, Intel Xeon).", "HSE06 single point, 6 runs (79 to 82 atoms): 15 to 26 s each on 16 vCPUs (AMD EPYC)."]}